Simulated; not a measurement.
{"series": "The slip by 1/6[1 1 -2] on (1 1 1), in the glide set in zinc-blende CdTe, by free carriers", "what_changes": "the free carriers", "about": "These values are gathered from the members' own records, and the series may have further members that aren't given here. A pair of members is compared in the methods that have both. The methods disagree on it if two put it in opposite orders, each by more than any stated margin, and it's otherwise too close to tell if one is within that margin. Signs are counted likewise. A percentage is null where the mean size is within the margin. Agreement between methods doesn't show that they're right.", "quantities": [{"quantity": "the highest energy on the straight path, in mJ/m²", "methods_and_checks": [{"for": ["10×10²⁰ free electrons per cm³", "2×10²⁰ free electrons per cm³", "2×10²⁰ free holes per cm³", "10×10²⁰ free holes per cm³"], "about": "r²SCAN relaxed a member in the DFT code, with plane waves and PAW, and any other functional is a single point on that structure, scaled to its own volume but for HSE06 and TASK. The carriers have a uniform background of opposite charge in place of dopants, in the neutral crystal's lattice. The smearing weakens their binding, and a deep level can draw only on the carriers of this short cell. The energy of slip hasn't been checked against measurements. The effect of strain or of carriers hasn't been checked against measurements."}, {"for": ["none"], "about": "r²SCAN relaxed a member in the DFT code, with plane waves and PAW, and any other functional is a single point on that structure, scaled to its own volume but for HSE06 and TASK. The energy of slip hasn't been checked against measurements."}], "members": [{"member": "10×10²⁰ free electrons per cm³", "r2SCAN": 491.0, "HSE06": 481.0, "PBEsol": 532.0, "LDA": 590.0}, {"member": "2×10²⁰ free electrons per cm³", "r2SCAN": 502.0, "HSE06": 492.0, "PBEsol": 541.0, "LDA": 600.0}, {"member": "none", "r2SCAN": 503.0, "HSE06": 492.0, "PBEsol": 541.0, "LDA": 600.0}, {"member": "2×10²⁰ free holes per cm³", "r2SCAN": 470.0, "HSE06": 458.0, "PBEsol": 509.0, "LDA": 569.0}, {"member": "10×10²⁰ free holes per cm³", "r2SCAN": 424.0, "HSE06": 397.0, "PBEsol": 462.0, "LDA": 526.0}], "agreement": {"margin": 5.0, "all methods": {"on_each_member's_sign": {"agree": 5, "disagree": 0}, "on_each_pair's_order": {"agree": 9, "disagree": 0, "too_close_to_tell": 1}}, "HSE06 against r2SCAN": {"on_each_member's_sign": {"agree": 5, "disagree": 0}, "on_each_pair's_order": {"agree": 9, "disagree": 0, "too_close_to_tell": 1}, "mean_difference": -14.0, "mean_absolute_difference_as_percent_of_the_mean_size": 2.9, "mean_absolute_difference_in_changes_between_members_as_percent_of_their_mean_size": 18.9}, "PBEsol against r2SCAN": {"on_each_member's_sign": {"agree": 5, "disagree": 0}, "on_each_pair's_order": {"agree": 9, "disagree": 0, "too_close_to_tell": 1}, "mean_difference": 39.0, "mean_absolute_difference_as_percent_of_the_mean_size": 8.2, "mean_absolute_difference_in_changes_between_members_as_percent_of_their_mean_size": 3.7}, "LDA against r2SCAN": {"on_each_member's_sign": {"agree": 5, "disagree": 0}, "on_each_pair's_order": {"agree": 9, "disagree": 0, "too_close_to_tell": 1}, "mean_difference": 99.0, "mean_absolute_difference_as_percent_of_the_mean_size": 20.7, "mean_absolute_difference_in_changes_between_members_as_percent_of_their_mean_size": 5.8}}}]}